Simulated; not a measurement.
{"title": "Diffusion of Re through C49 TiSi₂, as an interstitial", "series": ["Guests in C49 TiSi₂, between the sites", "Re in silicides, between the sites"], "method": "Plane-wave PAW DFT in our DFT code, in a neutral periodic cell of the ideal crystal, of fixed size, at 0 K, with no zero-point energy or spin–orbit coupling. The learned potential PET-OMat-S 1.0 proposed starting structures, and gives none of the values. r²SCAN relaxed them with quicker settings: a 2×2×2 k-mesh, a smearing of 0.2 eV, coarser grids, larger cores for a host's late metals, and plane waves that fade out around 390 eV. r²SCAN's energies are single points at those structures, on a 5×5×5 mesh (interpolated from a coarser one) with that cutoff at 450 eV and a search for lower electronic and magnetic states, and are extrapolated from a smearing of 0.1 eV to none. PBEsol, RPBE and optB86b-vdW gave single points on the coarse mesh, with spin only where r²SCAN has moments and with those structures stretched to each one's own lattice, and take r²SCAN's correction for the mesh.", "search": "The potential found 27 forms and tried 98 paths between them. r²SCAN then made 28 relaxations, screened the saddles that could matter by single points, and made 16 climbing-image elastic bands, from bent starts. No saddle's vibrations were calculated. The search lets the guest push out a host atom that stays near, but adds no other defect to the ideal crystal. This is diffusion through the perfect lattice, while in a real film grain boundaries are often much faster.", "definitions": "The migration barrier is the highest saddle of the lowest path found on which the guest can travel without end, over the defect's lowest form. The highest saddle over the guest's own element is the solution energy plus the barrier. The guest comes from hexagonal close-packed Re. A relaxation volume is by how much the defect would swell the crystal at a fixed shape (which the bulk modulus also assumes), and directions are on the conventional cell's three axes.", "known_errors": "Interstitials' barriers in compounds haven't been checked against measurements. In tests, a final mesh 1.6 times as dense moved 9 barriers by 0.01 eV on average (0.4% of their size, and 0.03 eV at most), and 21 vacancies' formation energies by 0.03 eV on average (1.4% of their size, and 0.13 eV at most). Cells of twice the size moved 14 barriers by 0.09 eV on average (3.0% of their size, and 0.39 eV at most), and 12 vacancies' formation energies by 0.07 eV on average (2.3% of their size, and 0.29 eV at most). VASP in our DFT code's place moved 7 barriers by 0.01 eV on average (0.3% of their size, and 0.02 eV at most), and 4 vacancies' formation energies by 0.01 eV on average (0.3% of their size, and 0.02 eV at most). The search can miss a lower path or form. Of 53 routes that a test searched again, twice as hard and with other potentials, 4 ended with a saddle or a resting form over 0.1 eV lower, and 2 with one that much higher, by up to 23% of the barrier. ", "host": {"name": "C49 TiSi₂", "structure": "ZrSi₂ type (C49)", "space_group": "Cmcm (63)", "r²SCAN lattice constants, Å": [3.527, 13.514, 3.565], "r²SCAN bulk modulus, GPa": 139, "supercell": "120 sites, at least 13.2 Å from their images", "formation energy, eV per atom": {"r²SCAN": -0.55, "PBEsol": -0.67, "RPBE": -0.52, "optB86b-vdW": -0.57}, "r²SCAN mean Bader charges, e": {"Ti": 1.25, "Si": -0.62}, "r²SCAN chemical potentials, in eV from the pure elements'": {"Ti-rich (where Si vacancies cost nothing)": {"Ti": -0.25, "Si": -0.71}, "Si-rich": {"Ti": -1.66, "Si": 0.0}}}, "values": {"migration barrier, eV": {"r²SCAN": 3.19, "PBEsol": 2.98, "RPBE": 2.97, "optB86b-vdW": 3.04}, "solution energy, eV": {"r²SCAN": 2.61, "PBEsol": 3.02, "RPBE": 2.44, "optB86b-vdW": 2.73}, "highest saddle over the guest's own element, eV": {"r²SCAN": 5.81, "PBEsol": 6.01, "RPBE": 5.41, "optB86b-vdW": 5.76}, "directions": "That barrier is for travel along [1 0 0] or any equivalent.", "migration barrier within the (0 1 0) plane or any equivalent, eV": {"r²SCAN": 3.23, "PBEsol": 2.98, "RPBE": 3.0, "optB86b-vdW": 3.04}, "migration barrier in all three dimensions (an upper bound), eV": {"r²SCAN": 4.25, "PBEsol": 4.0, "RPBE": 3.92, "optB86b-vdW": 3.97}, "agreement": "r²SCAN, PBEsol, RPBE and optB86b-vdW put the migration barrier from 2.97 to 3.19 eV, a spread of 7% of r²SCAN's value."}, "rates": {"about": "Each is log₁₀ of a rate in s⁻¹, as ν exp(−E/kT) with that functional's energy. ν is 6.2 THz, the frequency in a sine-shaped well of the limiting hop's r²SCAN height, length and mass. That leaves out the entropy and the number of equivalent hops, which can add two or more decades, and an error of 0.1 eV is 0.75 decades at 400 °C.", "one interstitial's passages over the highest saddle": {"100 °C": {"r²SCAN": -30.3, "PBEsol": -27.5, "RPBE": -27.4, "optB86b-vdW": -28.2}, "400 °C": {"r²SCAN": -11.1, "PBEsol": -9.5, "RPBE": -9.5, "optB86b-vdW": -9.9}, "800 °C": {"r²SCAN": -2.2, "PBEsol": -1.2, "RPBE": -1.2, "optB86b-vdW": -1.5}}}, "the lowest form, in r²SCAN": {"form": "The guest lies off the sites, 1.89 Å from the nearest.", "guest's nearest atoms' distances, Å": {"Si": [2.25, 2.26, 2.26, 2.26, 2.26], "Ti": [2.72, 2.85, 2.86, 2.86, 2.86]}, "guest's Bader charge, e": -2.74, "guest's Bader volume, Å³": 21.8, "guest's moment, μB": 0.0, "relaxation volume, Å³": 30.5, "atoms around the guest (x y z from it, Å)": "Si 0.00 2.25 0.00; Si 2.13 -0.76 0.00; Si -2.13 -0.76 0.00; Si 0.00 -0.81 -2.11; Si 0.00 -0.81 2.11; Ti 0.00 -2.72 0.00; Ti 1.78 1.28 1.82; Ti -1.78 1.28 -1.83; Ti -1.78 1.28 1.83; Ti 1.78 1.28 -1.83"}, "the highest saddle, in r²SCAN": {"on a hop in which": "an atom of Si moves 1.83 Å and an atom of Si moves 1.81 Å", "guest's nearest atoms' distances, Å": {"Si": [2.29, 2.33, 2.4, 2.51, 2.55, 2.62, 2.82], "Ti": [2.64, 2.72, 2.82, 2.93]}, "guest's moment, μB": 0.0, "relaxation volume, Å³": 28.9, "atoms around the guest (x y z from it, Å)": "Si -2.10 0.61 0.69; Si -0.81 -0.77 2.05; Si 1.68 -0.13 -1.72; Si 1.65 -0.10 1.89; Si -1.89 -0.13 -1.70; Si 1.48 2.16 0.15; Ti -0.24 1.96 -1.75; Ti 1.65 -2.15 0.18; Ti -0.22 1.92 2.06; Si -0.17 -2.34 -1.57; Ti -2.00 -2.14 0.17; Si 3.38 -0.10 0.14; Si -1.94 2.82 0.13; Si -0.17 -0.10 -3.47"}, "path": {"about": "Energies here are r²SCAN's with the quicker settings, over form A, which is the lowest with the final ones. These hops can be repeated without end, and each round advances the guest by 3.53 Å along [1 0 0] on average.", "forms": {"A": {"energy, eV": 0.0, "form": "The guest lies off the sites, 1.89 Å from the nearest."}, "B": {"energy, eV": 1.99, "form": "The guest is on a site of Si, 0.52 Å from its centre. An atom of Si (2.3 Å from the guest) lies off the sites, 2.16 Å from an atom of Si."}, "C": {"energy, eV": 1.72, "form": "The guest is on a site of Si, 0.46 Å from its centre. An atom of Si (2.3 Å from the guest) lies off the sites, 2.16 Å from an atom of Si."}}, "hops": [{"from": "A", "to": "B", "in which": "the guest moves 2.14 Å and an atom of Si moves 1.72 Å", "top, eV": 2.96}, {"from": "B", "to": "C", "in which": "an atom of Si moves 1.83 Å and an atom of Si moves 1.81 Å", "top, eV": 3.19}, {"from": "C", "to": "B", "in which": "an atom of Si moves 1.83 Å and an atom of Si moves 1.81 Å", "top, eV": 3.19}, {"from": "B", "to": "A", "in which": "the guest moves 2.14 Å and an atom of Si moves 1.72 Å", "top, eV": 2.96}]}, "run_times": ["r²SCAN relaxation of the perfect supercell, in our DFT code (120 atoms): 64 s on 16 vCPUs (AMD EPYC).", "r²SCAN single points at the full cutoff, on the fine mesh with a search for lower electronic states, and on the coarse mesh, in our DFT code, 9 runs (120 to 121 atoms): 29 to 37 s each on one H100.", "single points in PBEsol, RPBE, optB86b-vdW, in our DFT code, 2 runs (120 to 121 atoms): 9 to 35 s each on one H100.", "relaxations of a reference crystal or molecule in each functional, in our DFT code, 8 runs (2 to 8 atoms): 6 to 66 s each on 8 vCPUs (AMD EPYC).", "a search for forms and paths with the learned potential PET-OMat-S 1.0, which only proposes structures, 2 runs (121 atoms): 1,052 to 1,258 s each on 8 vCPUs (AMD EPYC, Intel Xeon).", "a stretch of the search for the lowest path, which is many r²SCAN relaxations and elastic bands, in our DFT code (121 atoms): 417 s on one H100."]}